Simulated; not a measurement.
{"material": "P6₃/mmc Ta₂AlC(0001) on R-3m Sr₃V₂O₈(0001)", "family": "metals on semiconductors and insulators", "design": {"substrate": "Sr3V2O8", "film": "Ta2AlC", "fit": 1}, "method": "One abrupt interface between two stoichiometric slabs in vacuum, at 0 K, with the film strained to the substrate. Indices are on the axes of each space group's standard setting. Each crystal was relaxed beforehand in r²SCAN+rVV10 in VASP. The learned potential PET-MAD ranked its faces and endings, and with D3 chose the arrangement, and but for magnetic metals and some other magnets set the film's thinning and inner displacements and each slab's far face, which DFT holds as they are. r²SCAN+rVV10 in our DFT code (PAW, 480 eV, dipole correction) relaxed up to 6 Å on each side of the interface, and the same atoms of each slab alone, for up to three pairs of endings. The values are those of the pair with the highest work of separation less the cost of its two cuts, which is the potential's less what the bare slabs gain in DFT. Band edges are those of the unstrained bulk crystals in HSE06, plus any spin–orbit shift from r²SCAN in VASP, lined up by the atoms' potentials in each slab's middle, and followed to the interface along any field there.", "check_against_measurements": {"summary": "The barriers were compared with published measurements on 249 pairs, whatever face was measured and with a pair's two barriers related by its measured gap, and were 0.45 eV off for electrons and 0.53 for holes (root mean square), with the largest misses on wide gaps. Their differences between two substrates under one metal beat predicting none, though for electrons only narrowly without the gaps of over 5 eV, but those between two metals on one substrate didn't: they were 0.44 eV off against 0.38, though 70% of those measured at 0.2 eV or more had the right sign. The works were compared with those of 62 pairs, mostly from liquid drops on ceramics or glass and then raised by 28% (the median by which the solid metals' calculated surface energies exceed their liquids' measured surface tensions), and were 0.76 J/m² too high on average, most of all on nitrides, SiC and diamond, and their differences were worse than predicting none (1.04 against 0.54 J/m²). The dipole is unchecked. Where two metals' barriers were calculated to differ by 0.65 eV or more, the measured difference was typically a third of that, so a ranking of metals is the calculation's, and may not hold in real contacts. The 25 electron barriers that were calculated at 0.6 eV or less, with 1.5 eV or more for holes, were 0.5 eV too low on average. About a fifth of the library was added after this comparison: most of its magnets, ordered alloys and semimetals, every crystal of over 24 atoms, and those with Pr, Nd or a noble gas. Eleven electron barriers with those metals, seven of them Cr's, were then 0.77 eV off, or 0.43 without Cr on BN, which was 2.2 eV too low. Three more were stopped unfinished.", "properties": {"electron barrier": {"bar": "missed, with an error in a change of substrate of 0.63 eV, against a bar of 0.40 and 1.31 for predicting no change", "least_change_taken_as_resolved": "0.65 eV"}, "hole barrier": {"bar": "missed, with an error in a change of substrate of 0.80 eV, against a bar of 0.40 and 1.71 for predicting no change", "least_change_taken_as_resolved": "0.8 eV"}}, "failed": {"a barrier's change between two metals on one substrate": "an error of 0.44 eV, against a bar of 0.40 and 0.38 for predicting no change", "work of separation": "an error in a change of 1.04 J/m², against a bar of 0.45 and 0.54 for predicting no change"}}, "known_limit": "Against measurements of liquid metals on crystals with a gap, this method's works of separation did worse than predicting no change. They are those of ideal, clean faces, and can be many times the measured ones, above all on diamond, SiC and nitrides. Our DFT code often warns that a k-mesh, which is shifted off Γ, lacks the crystal's symmetry. For 107 bulk crystals with that warning, the HSE06 gaps were within 0.1 eV of VASP's. Its effect on the slabs is untested.", "warnings": ["Nothing tests how far the two crystals would react in time, or whether this interface could be grown. Other faces, endings or oxygen contents can give very different values."], "caution": "Some of these results are doubtful; see the notes after them.", "substrate": {"formula": "Sr3V2O8", "space_group": "R-3m", "lattice_lengths_A": [5.579, 5.579, 20.135], "face": "(0001)", "cells_in_the_ending": 1, "outer_planes_before_relaxing": "Sr, O₃ at 0.6 Å, V at 1.2 Å, SrO at 2.5 Å", "on_the_relaxed_bare_face": "each element's outermost atom lies at a depth of 0.0 Å for Sr, 0.2 Å for O and 1.0 Å for V", "hse06_gap_eV": 5.23, "r2scan_rvv10_gap_without_spin_orbit_coupling_eV": 4.06, "spin_orbit_coupling_included": true, "bare_ionisation_energy_eV": 5.38, "bare_electron_affinity_eV": 0.15}, "film": {"formula": "Ta2AlC", "space_group": "P6_3/mmc", "lattice_lengths_A": [3.068, 3.068, 13.912], "face": "(0001)", "cells_in_the_ending": 1, "outer_planes_before_relaxing": "Ta, C at 1.3 Å, Ta at 2.5 Å", "on_the_relaxed_bare_face": "each element's outermost atom lies at a depth of 0.0 Å for Ta, 1.1 Å for C and 4.5 Å for Al", "note": "The lattice lengths are the unstrained crystal's, and the bare levels the strained film's.", "bare_work_function_eV": 4.99}, "fit": "3 cells of Ta₂AlC(0001) on 1 of Sr₃V₂O₈(0001), with [01-10] along [1-210], in 27.0 Å² and 63 atoms; the film is strained by +5.0% and +5.0% in the plane and −4.5% along its normal", "values": {"electron_barrier_eV": 0.43, "hole_barrier_eV": 4.8, "work_of_separation_J_per_m2": 1.02, "shortest_distance_across_A": 2.05, "interface_dipole_eV": 4.41}, "standard_errors": {"electron_barrier_eV": 0.2, "hole_barrier_eV": 0.2, "interface_dipole_eV": 0.2}, "definitions": {"electron_barrier_eV": "The substrate's conduction edge less the Fermi level.", "hole_barrier_eV": "The Fermi level less the substrate's valence edge.", "work_of_separation_J_per_m2": "The energy to part the interface into two relaxed slabs, with the film still strained.", "shortest_distance_across_A": "The shortest distance between an atom of the substrate and one of the film.", "interface_dipole_eV": "How far joining raises the film's levels against the substrate's, from where a common vacuum level puts them.", "standard_errors": "Rough allowances for tied endings, a field in a slab, charge in r²SCAN's bands or a semimetal's gap on the k-mesh. They aren't statistical, and leave out the method's own error."}, "search": ["the learned potential PET-MAD, with D3's dispersion, relaxed 32 placings of 2 pairs of endings, and has a work of separation of 1.53 J/m² for this one", "Sr₃V₂O₈ ends, before relaxing and in one cell of its face, in Sr, O₃ at 0.6 Å, V at 1.2 Å, SrO at 2.5 Å", "Ta₂AlC ends, before relaxing and in one cell of its face, in Ta, C at 1.3 Å, Ta at 2.5 Å"], "other_endings": ["in the same DFT with Ta₂AlC ending in Al, Ta at 2.2 Å, which ranks 0.31 J/m² behind: electron barrier 0.46 eV, hole barrier 4.77 eV, dipole +3.55 eV and work of separation 0.77 J/m², with a bare work function of 4.15 eV for Ta₂AlC and Al–O nearest across (its joined cell's furthest atom, of O, moved 1.43 Å; less sure, for charge in r²SCAN's own bands and a rearranged joined cell)"], "bonding": "shortest distance across 2.05 Å (Ta–O, the film's atom first); contacts within 1.17 times their covalent radii and 0.7 Å of both atoms' shortest: Ta–O 7.4 per nm² at 2.05–2.10 Å, Ta–Sr 3.7 per nm² at 3.43 Å", "structure": {"cell_A": [[5.579, 0.0, 0.0], [-2.789, 4.831, 0.0], [0.0, 0.0, 46.08]], "symbols": "Sr O O O V O Sr O V O O O Sr Sr O O O V O Sr O V O O O Sr Sr O O O V O Sr O V O O O Sr Al Ta C Ta Al Ta C Ta Al Ta C Ta Al Ta C Ta Al Ta C Ta Al Ta C Ta", "substrate_atoms": 39, "positions_from_the_learned_potential_A": [[5.48, 0.01, 6.82], [4.23, 2.18, 7.25], [1.51, 2.73, 7.45], [2.42, 0.12, 7.06], [2.74, 1.61, 7.83], [-2.6, 4.67, 9.1], [-0.16, 3.41, 9.24], [2.88, 1.29, 9.51], [5.57, 0.0, 10.78], [1.4, 3.99, 11.31], [-1.42, 4.08, 11.45], [-0.07, 1.63, 11.27], [2.79, 1.61, 11.92], [0.0, 3.22, 13.34], [1.4, 0.81, 13.94], [4.18, 0.81, 13.94], [2.79, 3.22, 13.94], [2.79, 4.83, 14.52], [-0.0, 3.22, 15.75], [2.79, 1.61, 15.98], [2.79, 4.83, 16.22], [-0.0, 3.22, 17.45], [4.18, 2.42, 18.03], [1.4, 2.42, 18.03], [2.79, 0.0, 18.03], [2.79, 4.83, 18.63], [2.79, 1.61, 20.05], [1.29, 4.3, 20.83], [-1.46, 3.77, 20.56], [0.37, 1.64, 20.91], [-0.01, 3.27, 21.3], [2.4, 2.37, 23.6], [-2.57, 4.68, 22.71], [-0.38, 3.5, 22.94], [3.17, 1.67, 24.98], [1.83, 1.1, 25.97], [4.36, 0.53, 24.5], [3.89, 2.86, 26.04], [0.54, 3.2, 25.16], [-0.36, 1.09, 39.26], [-1.3, 2.7, 37.11], [0.56, 2.7, 35.92], [-0.37, 1.09, 34.73], [-1.3, 2.7, 32.59], [-0.36, 1.1, 30.45], [0.56, 2.67, 29.31], [-1.28, 2.71, 28.07], [2.43, 2.7, 39.26], [1.49, 4.31, 37.11], [-2.23, 4.31, 35.92], [2.42, 2.7, 34.73], [1.49, 4.31, 32.59], [2.44, 2.69, 30.44], [-2.17, 4.32, 29.26], [1.49, 4.3, 28.28], [-0.36, 4.31, 39.26], [1.49, 1.09, 37.11], [3.35, 1.09, 35.92], [-0.37, 4.31, 34.73], [1.49, 1.09, 32.59], [-0.38, 4.32, 30.45], [3.33, 1.13, 29.24], [1.5, 1.1, 28.01]], "relaxed_positions_A": [[5.48, 0.01, 6.82], [4.23, 2.18, 7.25], [1.51, 2.73, 7.45], [2.42, 0.12, 7.06], [2.74, 1.61, 7.83], [-2.6, 4.67, 9.1], [-0.16, 3.41, 9.24], [2.88, 1.29, 9.51], [5.57, 0.0, 10.78], [1.4, 3.99, 11.31], [-1.42, 4.08, 11.45], [-0.07, 1.63, 11.27], [2.79, 1.61, 11.92], [0.0, 3.22, 13.34], [1.4, 0.81, 13.94], [4.18, 0.81, 13.94], [2.79, 3.22, 13.94], [2.79, 4.83, 14.52], [0.0, 3.22, 15.75], [2.79, 1.61, 15.98], [2.79, 4.83, 16.22], [0.0, 3.22, 17.45], [4.18, 2.42, 18.03], [1.4, 2.42, 18.03], [2.79, 0.0, 18.03], [2.79, 4.83, 18.63], [2.79, 1.61, 20.05], [1.28, 4.31, 20.76], [-1.48, 3.76, 20.5], [0.37, 1.62, 20.81], [-0.01, 3.25, 21.24], [2.41, 2.28, 23.41], [-2.57, 4.67, 22.65], [-0.38, 3.47, 22.88], [3.19, 1.63, 24.82], [1.88, 1.14, 25.9], [4.41, 0.45, 24.52], [3.84, 2.89, 25.88], [0.55, 3.12, 25.06], [-0.37, 1.14, 39.18], [-1.31, 2.75, 37.03], [0.55, 2.75, 35.84], [-0.38, 1.14, 34.65], [-1.31, 2.75, 32.51], [-0.37, 1.15, 30.35], [0.54, 2.73, 29.18], [-1.3, 2.76, 27.94], [2.42, 2.75, 39.18], [1.48, 4.36, 37.03], [-2.23, 4.36, 35.84], [2.41, 2.75, 34.65], [1.48, 4.36, 32.51], [2.43, 2.73, 30.33], [-2.2, 4.36, 29.13], [1.5, 4.35, 28.12], [-0.37, 4.36, 39.18], [1.48, 1.14, 37.03], [3.34, 1.14, 35.84], [-0.38, 4.36, 34.65], [1.48, 1.14, 32.51], [-0.39, 4.37, 30.33], [3.33, 1.16, 29.1], [1.47, 1.16, 27.91]], "largest_force_eV_per_A": 0.025}, "notes_on_the_results": {"warnings": ["The Fermi level has reached r²SCAN's own conduction band, whose carriers hold it back, so the barriers are less sure. The edges are read just behind the relaxed atoms.", "The joined cell has rearranged, moving an atom of O in Sr₃V₂O₈ by 1.6 Å, and another search could end elsewhere."]}, "run_times": ["structure search with the learned potential PET-MAD and D3 (63 atoms): 162 s on 16 vCPUs (AMD EPYC).", "r²SCAN+rVV10 potentials and edges of a bulk crystal in our DFT code (13 atoms): 11 s on 16 vCPUs (AMD EPYC).", "HSE06 band edges of a bulk crystal in our DFT code (13 atoms): 22 s on 16 vCPUs (AMD EPYC).", "r²SCAN+rVV10 relaxation of a slab in our DFT code, 5 runs (24 to 63 atoms): 19 to 136 s each on 16 vCPUs (AMD EPYC).", "r²SCAN+rVV10 single point of a slab in our DFT code, 2 runs (63 atoms): 771 to 772 s each on 16 vCPUs (AMD EPYC).", "r²SCAN+rVV10 single point of a slab in our DFT code, 3 runs (24 to 39 atoms): 17 to 59 s each on 16 vCPUs (AMD EPYC)."]}